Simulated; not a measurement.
{"series": "Reactions with F in the gas: abstraction, at a precursor's H", "what_changes": "the precursor, which may be a fragment of one or the product of its earlier exchanges, and may never have been made", "about": "These values are gathered from the members' own records, and the series may have further members that aren't given here. A pair of members is compared in the methods that have both. The methods disagree on it if two put it in opposite orders, each by more than any stated margin, and it's otherwise too close to tell if one is within that margin. Signs are counted likewise. A percentage is null where the mean size is within the margin. Agreement between methods doesn't show that they're right.", "quantities": [{"quantity": "the reaction's enthalpy at 298 K, in kJ/mol", "methods_and_checks": ["Single points in def2-TZVPD in PySCF, on ωB97X-D3(BJ) structures (or in a few cases ωB97X-V's) that the learned potential OrbMol-v2 proposed, with harmonic thermal terms. Each is one reaction of free molecules in the gas, which was listed by rule, and the pair may react faster in another way. Against measurements on small molecules, ωB97M-V missed three of our five marks. Its reaction enthalpies are off by 7 kJ/mol on average (8%) in 27 cases with no transition metal, which passed, and by 20 (24%) in 14 with one, which missed. Its 16 rates of abstraction are off threefold on average, which passed. Its 12 other rates are off twentyfold, and their changes between like cases by 106%, which missed. The worst are its only two of transition metals: Ti(NMe2)4 with NH3 is ten million times too slow, for no known reason, and Fe(CO)4 with H2, which changes spin, 20,000 times too fast. Its 20 activation energies are off by 7 kJ/mol (42%), which missed. In that order CCSD(T), which lacks that Ti case, is off by 6%, 16%, elevenfold, eightfold and 21%. Four more cases have no calculated rate. Nearly all the rates are of silanes and germanes, and none is of Mo, W, Ru, Rh or Ir, nor of an exchange between centres, a silylation, an addition to an oxo or a transfer of O."], "members": [{"member": "AlH(CH3)2 + F → Al(CH3)2 + HF", "note": "Its own record has doubts.", "ωB97M-V": -197.1, "PW6B95-D3(BJ)": -208.3, "PBE0-D3(BJ)": -212.6, "r²SCAN-D4": -214.3}, {"member": "GeH4 + F → GeH3 + HF", "ωB97M-V": -205.9, "PW6B95-D3(BJ)": -203.6, "PBE0-D3(BJ)": -204.2, "r²SCAN-D4": -208.7}, {"member": "MoH2Cp2 + F → MoHCp2 + HF (Cp is cyclopentadienyl, C5H5)", "note": "Its own record has doubts.", "ωB97M-V": -283.9, "PW6B95-D3(BJ)": -279.6, "PBE0-D3(BJ)": -277.5, "r²SCAN-D4": -274.8}, {"member": "RhH(CO)4 + F → Rh(CO)4 + HF", "note": "Its own record has doubts.", "ωB97M-V": -272.5, "PW6B95-D3(BJ)": -285.6, "PBE0-D3(BJ)": -278.1, "r²SCAN-D4": -276.7}, {"member": "SiH(CH3)3 + F → Si(CH3)3 + HF", "ωB97M-V": -160.8, "PW6B95-D3(BJ)": -169.6, "PBE0-D3(BJ)": -174.0, "r²SCAN-D4": -178.2}, {"member": "SiH(N(CH3)2)3 + F → Si(N(CH3)2)3 + HF", "ωB97M-V": -159.6, "PW6B95-D3(BJ)": -171.6, "PBE0-D3(BJ)": -174.2, "r²SCAN-D4": -182.5}, {"member": "SiH2Cl2 + F → SiHCl2 + HF", "ωB97M-V": -174.7, "PW6B95-D3(BJ)": -183.1, "PBE0-D3(BJ)": -185.4, "r²SCAN-D4": -191.1}, {"member": "SiH2I2 + F → SiHI2 + HF", "ωB97M-V": -193.8, "PW6B95-D3(BJ)": -204.4, "PBE0-D3(BJ)": -204.6, "r²SCAN-D4": -210.8}, {"member": "SiH3N(CH3)2 + F → SiH2N(CH3)2 + HF", "ωB97M-V": -185.8, "PW6B95-D3(BJ)": -194.3, "PBE0-D3(BJ)": -196.7, "r²SCAN-D4": -202.6}, {"member": "SiHCl3 + F → SiCl3 + HF", "ωB97M-V": -172.3, "PW6B95-D3(BJ)": -182.4, "PBE0-D3(BJ)": -184.0, "r²SCAN-D4": -190.4}, {"member": "TaH3Cp2 + F → TaH2Cp2 + HF (Cp is cyclopentadienyl, C5H5)", "note": "Its own record has doubts.", "ωB97M-V": -301.5, "PW6B95-D3(BJ)": -295.3, "PBE0-D3(BJ)": -293.6, "r²SCAN-D4": -295.2}, {"member": "WH2Cp2 + F → WHCp2 + HF (Cp is cyclopentadienyl, C5H5)", "note": "Its own record has doubts.", "ωB97M-V": -257.8, "PW6B95-D3(BJ)": -253.2, "PBE0-D3(BJ)": -252.7, "r²SCAN-D4": -254.3}], "agreement": {"margin": 4.0, "all methods": {"on_each_member's_sign": {"agree": 12, "disagree": 0}, "on_each_pair's_order": {"agree": 60, "disagree": 2, "too_close_to_tell": 4}}, "PW6B95-D3(BJ) against ωB97M-V": {"on_each_member's_sign": {"agree": 12, "disagree": 0}, "on_each_pair's_order": {"agree": 60, "disagree": 2, "too_close_to_tell": 4}, "mean_difference": -5.44, "mean_absolute_difference_as_percent_of_the_mean_size": 3.9, "mean_absolute_difference_in_changes_between_members_as_percent_of_their_mean_size": 14.0}, "PBE0-D3(BJ) against ωB97M-V": {"on_each_member's_sign": {"agree": 12, "disagree": 0}, "on_each_pair's_order": {"agree": 60, "disagree": 1, "too_close_to_tell": 5}, "mean_difference": -5.99, "mean_absolute_difference_as_percent_of_the_mean_size": 4.4, "mean_absolute_difference_in_changes_between_members_as_percent_of_their_mean_size": 17.1}, "r²SCAN-D4 against ωB97M-V": {"on_each_member's_sign": {"agree": 12, "disagree": 0}, "on_each_pair's_order": {"agree": 60, "disagree": 1, "too_close_to_tell": 5}, "mean_difference": -9.49, "mean_absolute_difference_as_percent_of_the_mean_size": 5.9, "mean_absolute_difference_in_changes_between_members_as_percent_of_their_mean_size": 21.5}}}, {"quantity": "the enthalpy of the fastest path's highest saddle over the free reactants at 298 K, in kJ/mol", "methods_and_checks": ["Single points in def2-TZVPD in PySCF, on ωB97X-D3(BJ) structures (or in a few cases ωB97X-V's) that the learned potential OrbMol-v2 proposed, with harmonic thermal terms. Each is one reaction of free molecules in the gas, which was listed by rule, and the pair may react faster in another way. Against measurements on small molecules, ωB97M-V missed three of our five marks. Its reaction enthalpies are off by 7 kJ/mol on average (8%) in 27 cases with no transition metal, which passed, and by 20 (24%) in 14 with one, which missed. Its 16 rates of abstraction are off threefold on average, which passed. Its 12 other rates are off twentyfold, and their changes between like cases by 106%, which missed. The worst are its only two of transition metals: Ti(NMe2)4 with NH3 is ten million times too slow, for no known reason, and Fe(CO)4 with H2, which changes spin, 20,000 times too fast. Its 20 activation energies are off by 7 kJ/mol (42%), which missed. In that order CCSD(T), which lacks that Ti case, is off by 6%, 16%, elevenfold, eightfold and 21%. Four more cases have no calculated rate. Nearly all the rates are of silanes and germanes, and none is of Mo, W, Ru, Rh or Ir, nor of an exchange between centres, a silylation, an addition to an oxo or a transfer of O."], "members": [{"member": "MoH2Cp2 + F → MoHCp2 + HF (Cp is cyclopentadienyl, C5H5)", "note": "Its own record has doubts.", "ωB97M-V": -193.4, "PW6B95-D3(BJ)": -196.5, "PBE0-D3(BJ)": -190.6, "r²SCAN-D4": -214.3}, {"member": "RhH(CO)4 + F → Rh(CO)4 + HF", "note": "Its own record has doubts.", "ωB97M-V": -118.2, "PW6B95-D3(BJ)": -118.7, "PBE0-D3(BJ)": -106.6, "r²SCAN-D4": -123.6}, {"member": "WH2Cp2 + F → WHCp2 + HF (Cp is cyclopentadienyl, C5H5)", "note": "Its own record has doubts.", "ωB97M-V": -188.3, "PW6B95-D3(BJ)": -189.4, "PBE0-D3(BJ)": -185.2, "r²SCAN-D4": -209.3}], "agreement": {"margin": 4.0, "all methods": {"on_each_member's_sign": {"agree": 3, "disagree": 0}, "on_each_pair's_order": {"agree": 3, "disagree": 0}}, "PW6B95-D3(BJ) against ωB97M-V": {"on_each_member's_sign": {"agree": 3, "disagree": 0}, "on_each_pair's_order": {"agree": 3, "disagree": 0}, "mean_difference": -1.57, "mean_absolute_difference_as_percent_of_the_mean_size": 0.9, "mean_absolute_difference_in_changes_between_members_as_percent_of_their_mean_size": 3.5}, "PBE0-D3(BJ) against ωB97M-V": {"on_each_member's_sign": {"agree": 3, "disagree": 0}, "on_each_pair's_order": {"agree": 3, "disagree": 0}, "mean_difference": 5.83, "mean_absolute_difference_as_percent_of_the_mean_size": 3.5, "mean_absolute_difference_in_changes_between_members_as_percent_of_their_mean_size": 11.7}, "r²SCAN-D4 against ωB97M-V": {"on_each_member's_sign": {"agree": 3, "disagree": 0}, "on_each_pair's_order": {"agree": 3, "disagree": 0}, "mean_difference": -15.8, "mean_absolute_difference_as_percent_of_the_mean_size": 9.5, "mean_absolute_difference_in_changes_between_members_as_percent_of_their_mean_size": 20.7}}}]}